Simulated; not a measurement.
{"subject": "a clean grain boundary", "material": "Si (diamond)", "boundary": "Σ7 (111) twist boundary", "method": "Plane-wave PAW DFT in our DFT code, at 0 K, without vibrations or spin–orbit coupling. The cell is a periodic bicrystal of 140 atoms, with two equivalent boundaries about 16 Å apart. r²SCAN relaxed its atoms (to 0.01 eV/Å, from a shaken start in place of the program's test for saddles) and its third vector, with the other two held at r²SCAN's bulk lattice. The boundary's energy is the bicrystal's excess over the perfect crystal, on the same k-points in the plane. The work of separation is the energy to part one boundary into two faces in the same repeat, so it has no plastic work and no larger reconstruction. The faces are as the cut leaves them, and may keep part of the boundary. r²SCAN relaxed the faces on a coarser mesh, and their energy is on the bicrystal's. The values in HSE06 and PBEsol are single points on r²SCAN's structures, scaled evenly to each method's own bulk volume. The bicrystal's mesh has 4 k-points (3 in HSE06), a Gaussian smearing of 0.01 eV is extrapolated to none, and the smooth cutoff's middle is 450 eV in r²SCAN, 300 eV in HSE06 and 450 eV in PBEsol. The search for lower electronic states was on for these energies.", "search": "Potentials only proposed the structures. 8,145 trials, many with annealing, varied the grains' slide and the boundary's number of atoms, in one coincidence cell alone. Most ran on Tersoff's and Kumagai's potentials for silicon, scaled to this lattice, and the learned potential PET-MAD ranked the best. The first two searches, which were independent, ended on the same energy. r²SCAN relaxed 3 candidates, and this is the lowest that ended soundly, or the simplest within 0.003 J/m² plus 0.7% of it. The cut is the weakest that the potential found among 84 flat and wavy ones, with the two weakest compared in r²SCAN.", "lab_check": "Our energies of semiconductors' boundaries have no lab check, as we found no usable measurement in Si or Ge.", "our_tests": "These are of samples from all our crystals. Of 62 boundaries searched again, about three times as long and from other seeds, 4 fell by 3 to 5% in energy and no other by over 1%. In 30, grains 1.7 times as thick changed the energy by 1.3% on average (at most 6.5%), and the excess volume by 0.03 Å (10% of its mean). Relaxing 13 again, with no symmetry and the program's own tolerances and test for saddles, left 12 within 0.5%, while one grain of the other transformed. On six, VASP's r²SCAN was within 3% of our DFT code's in the work of separation, and in the energy within 4%, or 0.003 J/m² for a twin of 0.02.", "doubts": ["Its work of separation is an upper bound, as a larger repeat or a further search may find a weaker cut.", "Some of these results are doubtful; see the notes after them."], "geometry": {"disorientation_deg": 38.2, "lower_grain's_directions": {"x": "[3-2-1]", "y": "[14-5]"}, "r²SCAN_lattice_constants_A": [5.444, 5.444, 5.444], "in_series": ["twist on (111), at 38.2° (the twist angle)"]}, "boundary_energy_J_m2": {"r²SCAN": 0.588, "HSE06": 0.584, "PBEsol": 0.509}, "work_of_separation_J_m2": {"r²SCAN": 2.76, "HSE06": 2.81, "PBEsol": 2.64}, "agreement": "The methods agree on the sign of the boundary's energy, and span 13% of r²SCAN's value. The methods agree on the sign of the work of separation, and span 6% of r²SCAN's value.", "r²SCAN_plain_faces": {"about": "r²SCAN relaxed the perfect crystal's slab, 14 Å thick or more and in its smallest repeat, at the flat cut on this plane that the potential found weakest. Where the grains' planes differ, it's the mean of their two slabs. The work to those faces is the work of that cleaving less the boundary's energy.", "work_of_cleaving_the_perfect_crystal_J_m2": 3.11, "work_of_separation_to_those_faces_J_m2": 2.52}, "r²SCAN_form": {"about": "A bond joins atoms within 2.95 Å. An atom is disturbed if its nearest shells, of twelve or more atoms, lie, as a root mean square, over a tenth of the shortest bond from their places in either grain. A hole's radius is the distance from its middle to the nearest nucleus. Counts are for one boundary.", "excess_volume_A3_per_A2": 0.16, "repeat_in_coincidence_cells": 1, "repeat's_area_A2": 89.8, "the_boundary's_plane_is": "no mirror or glide plane", "disturbed_atoms_per_nm2": 46.7, "net_bonds_missing_per_nm2": 0.0, "bonds_cut_in_separation_per_nm2": 10.0, "shortest_distances_A": {"bicrystal": {"Si–Si": 2.28}, "bulk": {"Si–Si": 2.36}}, "roomiest_hole's_radius_A": {"bicrystal": 2.59, "bulk": 2.36}}, "r²SCAN_sites": {"about": "The 12 most disturbed of the boundary's unlike sites, and then the bulk's.", "columns": ["element", "height_over_the_boundary_A", "in_each_repeat", "bonds", "shortest_bond_A", "mean_bond_A", "voronoi_volume_A3"], "rows": [["Si", 0.79, 2, 4, 2.31, 2.35, 21.0], ["Si", 0.66, 2, 4, 2.28, 2.35, 20.4], ["Si", 0.61, 2, 4, 2.34, 2.36, 20.9], ["Si", 0.37, 2, 4, 2.34, 2.36, 21.7], ["Si", 0.44, 2, 4, 2.3, 2.36, 20.9], ["Si", 0.37, 2, 4, 2.28, 2.35, 20.6], ["Si", 2.94, 2, 4, 2.32, 2.35, 20.5], ["Si", 0.42, 2, 4, 2.3, 2.34, 20.0], ["Si", 2.75, 2, 4, 2.35, 2.37, 20.9], ["Si", 2.92, 2, 4, 2.35, 2.36, 20.4], ["Si", 2.9, 2, 4, 2.34, 2.36, 20.4], ["Si", 2.8, 2, 4, 2.34, 2.37, 20.4], ["Si", "bulk", null, 4, 2.36, 2.36, 20.2]]}, "band_edges_eV": {"about": "The bicrystal's levels are of its sampled k-points alone, which can miss their extremes by tenths of an eV, and a level within about 0.05 eV of an edge can't be told from it. The grains' edges are the perfect crystal's, aligned by the potentials at the atoms in their middles, and where the grains differ, the edge nearer to midgap is taken, and their offset alone narrows the cell's gap. A level beyond its edge, or a gap wider than the crystal's, comes from that sampling or the thin grains, and means only that no level was found in the gap there.", "r²SCAN": {"gap": 0.98, "the_perfect_crystal's_gap": 0.8, "highest_filled_level_over_the_valence_edge": 0.03, "lowest_empty_level_over_the_conduction_edge": 0.22}, "HSE06": {"gap": 1.56, "the_perfect_crystal's_gap": 1.14, "highest_filled_level_over_the_valence_edge": 0.03, "lowest_empty_level_over_the_conduction_edge": 0.44}, "PBEsol": {"gap": 0.67, "the_perfect_crystal's_gap": 0.5, "highest_filled_level_over_the_valence_edge": 0.03, "lowest_empty_level_over_the_conduction_edge": 0.21}}, "r²SCAN_other_forms": [{"repeat_in_coincidence_cells": 1, "boundary_energy_J_m2": 0.624, "excess_volume_A3_per_A2": 0.16}, {"repeat_in_coincidence_cells": 1, "boundary_energy_J_m2": 0.634, "excess_volume_A3_per_A2": 0.18}], "r²SCAN_structure": {"about": "The relaxed bicrystal, in Cartesian Å. One boundary lies at z = 15.84, and the other at about 0.", "cell": [[10.185, 0.0, 0.0], [5.093, 8.821, 0.0], [-1.458, 3.786, 31.745]], "atoms": ["Si 13.82 6.43 0.34", "Si 1.43 0.46 0.35", "Si 9.84 7.45 0.39", "Si 3.66 2.68 0.41", "Si 6.85 4.55 0.58", "Si 9.87 3.74 0.64", "Si 7.89 2.42 0.76", "Si 13.55 6.51 2.71", "Si 6.26 9.08 2.71", "Si 9.86 7.71 2.74", "Si 3.93 2.72 2.77", "Si 6.90 5.18 2.87", "Si 10.47 4.00 2.90", "Si 7.65 1.56 2.91", "Si 14.23 8.64 3.49", "Si 5.43 1.04 3.51", "Si 7.65 7.33 3.51", "Si 11.35 6.09 3.53", "Si 4.71 4.80 3.61", "Si 1.79 2.32 3.63", "Si 8.36 3.60 3.83", "Si 14.20 8.63 5.87", "Si 5.43 1.03 5.89", "Si 7.64 7.35 5.89", "Si 11.32 6.10 5.90", "Si 4.72 4.82 5.96", "Si 1.81 2.31 5.98", "Si 8.36 3.59 6.13", "Si 5.45 6.94 6.68", "Si 12.02 8.20 6.69", "Si 9.14 5.72 6.73", "Si 2.54 4.41 6.74", "Si 8.36 9.43 6.74", "Si 6.14 3.11 6.75", "Si 9.82 1.87 6.78", "Si 5.46 6.95 9.04", "Si 9.14 5.71 9.07", "Si 12.01 8.21 9.08", "Si 2.55 4.41 9.08", "Si 6.14 3.10 9.09", "Si 8.35 9.44 9.12", "Si 9.82 1.88 9.14", "Si 6.92 5.23 9.69", "Si 3.29 6.51 9.84", "Si 10.56 4.00 9.86", "Si 3.96 2.72 9.91", "Si 7.64 1.47 9.93", "Si 9.85 7.79 9.93", "Si 6.17 9.01 9.95", "Si 6.92 5.22 11.98", "Si 3.31 6.50 12.19", "Si 10.57 4.02 12.21", "Si 3.93 2.73 12.28", "Si 7.63 1.49 12.31", "Si 9.85 7.78 12.31", "Si 6.14 9.00 12.33", "Si 7.62 7.26 12.90", "Si 4.80 4.82 12.92", "Si 8.38 3.64 12.95", "Si 11.35 6.10 13.04", "Si 10.51 9.93 13.08", "Si 3.93 8.56 13.10", "Si 1.73 2.31 13.11", "Si 7.38 6.40 15.05", "Si 5.41 5.08 15.18", "Si 8.43 4.27 15.24", "Si 11.62 6.14 15.41", "Si 10.53 10.19 15.43", "Si 3.67 8.36 15.47", "Si 1.46 2.39 15.48", "Si 3.66 6.13 16.21", "Si 6.55 3.28 16.22", "Si 10.53 4.31 16.27", "Si 11.62 8.35 16.28", "Si 8.43 10.22 16.46", "Si 5.41 9.41 16.50", "Si 7.38 8.09 16.63", "Si 3.93 5.92 18.58", "Si 6.82 3.36 18.59", "Si 10.51 4.56 18.62", "Si 11.35 8.40 18.65", "Si 8.39 10.85 18.74", "Si 4.81 9.67 18.76", "Si 7.62 7.23 18.78", "Si 6.13 5.49 19.36", "Si 2.53 4.18 19.38", "Si 9.85 6.72 19.38", "Si 9.02 2.93 19.41", "Si 10.57 10.48 19.49", "Si 3.31 7.99 19.49", "Si 6.92 9.27 19.70", "Si 6.16 5.47 21.75", "Si 2.53 4.20 21.75", "Si 9.84 6.72 21.76", "Si 9.06 2.94 21.79", "Si 3.30 7.97 21.84", "Si 10.57 10.49 21.85", "Si 6.92 9.26 22.00", "Si 8.35 5.07 22.53", "Si 4.71 3.79 22.56", "Si 1.82 6.30 22.59", "Si 6.15 11.38 22.60", "Si 12.75 10.06 22.61", "Si 9.13 8.80 22.65", "Si 5.46 7.54 22.67", "Si 8.36 5.07 24.90", "Si 4.69 3.80 24.91", "Si 6.16 11.37 24.95", "Si 12.76 10.05 24.96", "Si 1.81 6.31 24.97", "Si 9.11 8.81 25.01", "Si 5.47 7.54 25.03", "Si 6.90 3.35 25.57", "Si 8.35 10.94 25.71", "Si 0.34 4.64 25.73", "Si 4.76 9.67 25.78", "Si 3.98 5.88 25.81", "Si 11.29 8.41 25.81", "Si 7.66 7.13 25.81", "Si 6.90 3.34 27.86", "Si 0.32 4.62 28.07", "Si 8.34 10.95 28.07", "Si 4.80 9.67 28.15", "Si 3.97 5.88 28.19", "Si 11.29 8.42 28.19", "Si 7.69 7.12 28.20", "Si 6.20 5.37 28.78", "Si 3.92 11.75 28.80", "Si 10.53 10.58 28.82", "Si 2.47 4.21 28.92", "Si 3.31 8.04 28.94", "Si 7.00 9.25 28.97", "Si 9.89 6.68 28.99", "Si 6.44 4.52 30.93", "Si 13.51 12.01 31.06", "Si 10.48 11.21 31.10", "Si 2.20 4.25 31.28", "Si 3.29 8.30 31.29", "Si 7.27 9.32 31.34", "Si 10.16 6.47 31.35"]}, "notes_on_the_results": {"doubts": ["The grains are distorted even in their middles (an atom's neighbours lie up to 0.13 Å from their places), so the two boundaries interact. ", "Its other forms may differ from it only in their grains' thickness.", "In r²SCAN, HSE06 and PBEsol the cleaved cell is spin-polarised."]}, "run_times": ["search for the boundary's low forms, on Tersoff's potential for silicon (in LAMMPS) and the learned potential PET-MAD, 2 runs: 1,594 to 1,965 s each on 16 vCPUs (Intel Xeon).", "search for the boundary's low forms, on Kumagai's potential for silicon (in LAMMPS) and the learned potential PET-MAD, 2 runs: 1,501 to 1,936 s each on 16 vCPUs (Intel Xeon).", "r²SCAN relaxation of the bulk, in our DFT code (2 atoms): 4 s on 16 vCPUs (AMD EPYC).", "r²SCAN relaxation of one form of the boundary, with single points of it and of the perfect crystal, in our DFT code, 3 runs (140 to 154 atoms): 63 to 141 s each on 16 vCPUs (AMD EPYC, AMD EPYC 9755, Intel Xeon).", "r²SCAN single points of the bicrystal and the perfect crystal, in our DFT code, 3 runs (140 to 154 atoms): 223 to 271 s each on 16 vCPUs (AMD EPYC 9755, Intel Xeon).", "search for the weakest cut, on the learned potential PET-MAD (140 atoms): 284 s on 16 vCPUs (AMD EPYC).", "r²SCAN relaxation and single point of the cleaved cell, in our DFT code, 2 runs (140 atoms): 1,060 to 2,046 s each on 16 vCPUs (AMD EPYC, Intel Xeon 6975P-C).", "HSE06 relaxation of the bulk, in our DFT code (2 atoms): 17 s on 16 vCPUs (AMD EPYC).", "HSE06 single points of the bicrystal and the perfect crystal, in our DFT code (140 atoms): 26 s on one H100.", "HSE06 single point of the cleaved cell, in our DFT code (140 atoms): 50 s on one H100.", "PBEsol relaxation of the bulk, in our DFT code (2 atoms): 4 s on 16 vCPUs (AMD EPYC).", "PBEsol single points of the bicrystal and the perfect crystal, in our DFT code (140 atoms): 165 s on 16 vCPUs (Intel Xeon).", "PBEsol single point of the cleaved cell, in our DFT code (140 atoms): 266 s on 16 vCPUs (AMD EPYC).", "search for the perfect crystal's weakest flat cut, on the learned potential PET-MAD (10 atoms): 14 s on 8 vCPUs (Intel Xeon).", "r²SCAN relaxation and single point of the cleaved cell, in our DFT code (10 atoms): 177 s on 8 vCPUs (Intel Xeon)."]}